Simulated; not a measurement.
{"formula": "LaMnGa4", "space_group": "Cmcm", "property": "magnetic ground state among collinear orders", "method": {"name": "r²SCAN", "program": "dft", "known_error": "On metals of V to Ni other than oxides and halides in our tests, it told rightly whether a magnet has a net moment or is an antiferromagnet in 82 of 96, made strong magnets' net moments 14% too large on average, and gave moments to 13 of 22 that have no magnetic order. Its competing phases and elements may have used any of our builds. Put on one zero, their energies agreed within 0.13 meV per atom in nine of ten, but about one magnetic run in fifty ended in another state."}, "notes": ["The moments are spins alone, and a site's is that within a sphere whose radius is about 0.4 of its atom's shortest bond.", "A label such as Ga3 counts that element's sites, in the structure's order.", "Plain r²SCAN's moments in the antiferromagnetic metals that we tested were about right where the measured ones are large, but 1 to 2 μB too high where those are about 2 μB or less. Plain r²SCAN also gives moments, small or large, to many metals that have no magnetic order."], "caution": "Some of these results are doubtful; see the notes after them.", "structure": {"cell": {"a": 4.314, "b": 16.41, "c": 6.575}, "sites": [["La", "4c", 0, 0.3887, 0.25], ["Mn", "4c", 0, 0.7274, 0.25], ["Ga", "4a", 0, 0, 0], ["Ga", "4c", 0, 0.576, 0.25], ["Ga", "8f", 0, 0.1783, 0.0556]], "relaxed_in": "r²SCAN", "starting_structure": "a guess, made by putting other elements into a known structure and scaling its cell"}, "values": {"magnetic_order": "antiferromagnetic", "kind_of_order_is_decided_in_this_method": true, "net_moment_μB_per_formula_unit": 0.0, "site_moments_μB": {"Mn": [3.43, -3.43], "Ga3": [0.06, -0.06]}, "list_of_orders": [{"order": "the ground state's order (spins opposed in none of the Mn–Mn pairs at 4.01 Å, none at 4.33 Å and all at 8.10 Å)", "energy_meV_per_magnetic_atom": -28}, {"order": "parallel spins", "energy_meV_per_magnetic_atom": 0}, {"order": "spins opposed in half of the Mn–Mn pairs at 4.01 Å, none at 4.33 Å and half at 8.10 Å", "energy_meV_per_magnetic_atom": 56}, {"order": "spins opposed in half of the Mn–Mn pairs at 4.01 Å, all at 4.33 Å and none at 8.10 Å", "energy_meV_per_magnetic_atom": 80}, {"order": "spins opposed in all of the Mn–Mn pairs at 4.01 Å, none at 4.33 Å and all at 8.10 Å", "energy_meV_per_magnetic_atom": 113}]}, "ground_state": {"method": "r²SCAN", "program": "dft", "energy_above_hull_meV_per_atom": 97}, "notes_on_the_results": {"notes": ["By their coarse meshes of k-points, the list's energies can be several meV off.", "Spins are parallel out to 7.86 Å, and opposed in all of the Mn–Mn pairs at 8.16 Å and in all at 8.48 Å. The spins form alternating (101) layers, 1.8 Å apart.", "This is the lowest state found from eight collinear starts. The list's distances and energies, per Mn, are from rougher runs with fewer k-points, on the structure relaxed from parallel spins. With the two compared states relaxed and with the full k-points, this state lies 34 meV per Mn below parallel spins. The list leaves out further states, from +101 up."]}}